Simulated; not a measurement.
{"formula": "Tl6PoO12", "space_group": "R-3", "property": "Bader charges", "method": {"name": "r²SCAN, with Bader's analysis of the density", "program": "our DFT code", "known_error": "In our tests on over 100 crystals, our DFT code's and VASP's mean charges of an element differed by 0.01 e in the median, and by about 0.3 e at most, in perchlorates, where our DFT code's match a calculation with all the electrons."}, "notes": ["Sites are numbered by element in the order of the structure's list, and are given only where an element's atoms differ by 0.05 e or more.", "A Bader charge is not an oxidation state: in a salt it's usually smaller, and in an alloy it also counts how the atoms share the space.", "Our own script averages the atoms' charges, and gives any maximum of the density on a bond between two like atoms of a non-metal or metalloid to those atoms.", "Electrons between the atoms, as in an electride, count as an atom's unless the density has a maximum there.", "The values leave out spin–orbit coupling.", "The remaining notes are on the crystal's structure and ground state.", "Nearly all the compounds of Po from which the hull is built are copies of like elements' compounds, so a missing competing phase is likelier than usual."], "caution": "The crystal's structure or ground state is in some doubt; see the notes after the results.", "values": {"mean_charges_e": {"Tl": 1.66, "Po": 2.98, "O": -1.08}, "charges_of_unlike_sites_e": {"O1": -1.04, "O2": -1.11}, "mean_basin_volumes_Å3": {"Tl": 15.9, "Po": 12.0, "O": 13.2}}, "structure": {"cell": {"a": 9.834, "c": 9.528}, "sites": [["Tl", "18f", 0.0403, 0.2549, 0.6476], ["Po", "3a", 0, 0, 0], ["O", "18f", 0.0218, 0.222, 0.3972], ["O", "18f", 0.0343, 0.1906, 0.8845]], "relaxed_in": "r²SCAN", "starting_structure": "a guess, made by putting other elements into another crystal's structure, with its cell estimated from like compounds, by learned potentials and a fit to DFT's volumes"}, "ground_state": {"method": "r²SCAN", "program": "our DFT code", "energy_above_hull_meV_per_atom": 13, "magnetic_order": "none"}, "notes_on_the_results": {"notes": ["The remaining notes are on the crystal's structure and ground state.", "The ground state's bands, in r²SCAN, touch or overlap only slightly, and that functional can close a real gap."]}, "run_times": {"this_property": ["Our DFT code, r²SCAN single point with Bader charges (19 atoms, 325 k-points): 11 s on 16 vCPUs (Intel Xeon)."]}}